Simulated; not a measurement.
{"capacitor": "A film of wurtzite AlN (0001), 8 cation planes thick, at the polar bulk's lattice, between Al(111) electrodes, polarised upwards, with one N vacancy in the outermost layer at the top face", "model": "It's a periodic stack at 0 K, which starts as one domain with abrupt, coherent interfaces, though the search may move their outermost anions. One slab of the electrode joins the film's top to the next image's bottom, which shorts the capacitor. The cell's area is 58.3 Å², each plane has 7 of the film's cations, and the electrodes are strained onto it. Unless a change is named, the film starts stoichiometric, in whole bilayers. Polarisation is counted from the flat, layered form's, so it points to the metal-polar face.", "method": "Plane-wave PAW DFT in VASP 6.6.1 at 520 eV, with 4 irreducible k-points, Gaussian smearing of 0.15 eV and no spin. For each face the learned potential PET-MAD proposed structures, from a basin-hopping search of the registry and the outermost atoms' places, at one orientation of the electrode. Where it found several low ones, they were ranked by three DFT steps each, in a film of 6 cation planes whose middle was held as in the bulk. The whole stack's atoms and its third cell vector were then relaxed in r²SCAN+rVV10, with PET-MAD proposing the steps. Every other method is a single point on that structure. In that relaxed stack PET-MAD tried 7 anions to take. After three DFT steps its best starts had 0.04 eV, 0.07 eV, 0.03 eV (from the unrelaxed site), 0.07 eV and 0.00 eV over the one that was relaxed in r²SCAN+rVV10, as a neutral cell. The defect repeats every 58 Å² (1.7×10¹⁴ cm⁻²), with its nearest image 8.2 Å away. A defect can trade electrons with the electrodes, and a charged one is then a sheet of charge, which can cost more than a dilute one would. The N goes to N₂ at 0 K, with no zero-point energy or correction of the molecule's binding. Where atoms took each other's sites, the defect is given where it ended. The emptied site is carried with the cation planes beside it. The bands' shifts are those of the electrostatic potential at the cations. A barrier is the distance from the Fermi level to the film's band edge, extrapolated to its outermost cations along the straight line of the electrostatic potential at its middle's atoms, whose slope is the field. In a polar (001) fluorite that line is fitted with a tail from each face, which falls to 31% a plane, so its field is the one that the middle would have without the faces' distortions. r²SCAN+rVV10's edges are those of a crystal that repeats the film's middle, on a Γ-centred mesh and without spin–orbit coupling. A layer's offset is null where it lacks a fifth or more of the bulk's anions.", "known_errors": "These energies have no measured values to be checked against. Faces of nearly the same energy can have very different barriers, and the search can miss a lower one. Between HfO₂, Hf₀.₅Zr₀.₅O₂ and ZrO₂ on one electrode, beyond the usual shift between those films, 30% of the barriers differed by over 0.25 eV (14% of their mean), and the worst by 2.5 eV, which can reverse the change on switching. So such a difference may come from the face that was found, and not from the film or electrode.", "numerical_checks": "The relaxation took 7 DFT points, and left a largest force of 0.017 eV/Å. A single point with spin ended with no moment over 0.05 µB.", "doubts": ["Some of these results are doubtful; see the notes after them."], "the_film's_bulk": {"lattice": "stress-free", "atoms_in_its_cell": 4, "that_cell's_r²SCAN+rVV10_edges_A": [3.101, 3.101, 4.968], "angles_deg": [90.0, 90.0, 120.0], "gaps_eV": {"r²SCAN+rVV10": 4.93, "PBEsol": 4.22, "LDA": 4.32, "RPBE": 4.34, "TASK": 6.01, "HSE06": 5.67}, "the_polar_phase's_r²SCAN+rVV10_polarisation_across_the_film_uC_per_cm2": 135.2, "its_PBEsol_optical_permittivity": 4.7}, "the_electrodes": {"crystal": "fcc Al", "face": "Al(111)", "r²SCAN+rVV10_bulk_a_b_c_A": [3.984, 3.984, 3.984], "principal_strains_to_fit_the_film_percent": [-2.9, -2.9], "atomic_planes": 5, "atoms_in_its_first_plane": {"Al": 9}}, "energy_to_make_it_eV": {"r²SCAN+rVV10": 4.53, "PBEsol": 3.93, "LDA": 4.44, "RPBE": 3.36, "the_methods_agree_in_sign": "yes", "PBEsol_on_a_finer_k-mesh": 3.88}, "without_the_defect": {"outcome": "It stays polar, with 100% of the bulk's polarisation across its middle.", "r²SCAN+rVV10_barriers_at_the_bottom_and_top_eV": {"for_electrons": [2.25, 2.35], "for_holes": [2.68, 2.58]}, "r²SCAN+rVV10_upward_field_MV_per_cm": 0.5}, "r²SCAN+rVV10_surroundings": {"the_emptied_site": {"height_above_the_bottom_cation_plane_A": 16.8, "its_nearest_atoms_before_A": "Al 1.89; Al 1.89; Al 1.89; Al 1.89", "and_after_A": "Al 1.90; Al 1.90; Al 1.91; Al 1.95"}, "electrons_that_the_electrode's_own_atoms_gain_at_the_bottom_and_top_by_Bader": [0.03, -0.47], "cation_planes_from_the_bottom": {"height_A": [0.0, 2.48, 4.97, 7.45, 9.94, 12.42, 14.91, 17.46], "cations'_offset_above_their_layer's_anions_A": [0.58, 0.59, 0.59, 0.59, 0.59, 0.59, 0.59, 0.66], "that_offset_in_the_bulk_A": [0.59, 0.59, 0.59, 0.59, 0.59, 0.59, 0.59, 0.59], "states_at_the_Fermi_level_per_eV_and_cation": [0.0035, 0.00033, 3.4e-05, 1.5e-05, 7.9e-05, 0.00085, 0.0063, 0.042], "cations'_mean_Bader_charge_e": [2.4, 2.4, 2.4, 2.4, 2.4, 2.4, 2.3, 1.82], "that_offset_without_the_defect_A": [0.58, 0.59, 0.59, 0.59, 0.59, 0.59, 0.59, 0.62], "the_defect's_shift_of_the_bands_against_the_Fermi_level_eV": [-0.02, -0.04, -0.04, -0.06, -0.08, -0.11, -0.15, -0.18]}}, "r²SCAN+rVV10_structure": {"formula": "N55Al101", "cell_A": [[-1.55, 8.056, 0.0], [-7.752, 2.685, 0.0], [-1.108, -0.835, 33.09]], "only_these_atoms_are_printed": "those within 4.5 Å of the defect", "the_emptied_site_x_y_z_A": [-6.22, 5.45, 16.8], "atoms_x_y_z_A": "N -7.77 6.34 14.31; N -1.57 0.97 14.31; N -6.22 3.65 14.32; N -3.12 3.66 14.32; N -4.67 6.34 14.32; N -6.22 9.02 14.32; Al -6.22 5.44 14.90; Al -4.67 2.76 14.91; Al -7.77 8.12 14.91; Al -0.02 0.07 14.91; Al -1.57 2.76 14.91; Al -4.67 8.13 14.91; Al -3.12 5.44 14.92; N -4.68 2.75 16.79; N -1.56 2.77 16.79; N -4.66 8.13 16.79; N -7.77 8.10 16.80; N -7.76 2.75 16.81; N -3.14 5.45 16.82; Al -6.22 9.00 17.42; Al -1.55 0.99 17.43; Al -3.14 3.65 17.43; Al -4.69 6.36 17.48; Al -7.76 6.32 17.49; Al -6.23 3.63 17.51; Al -5.82 6.80 19.89; Al -7.83 4.96 19.90; Al -5.26 4.12 19.97; Al -8.42 7.66 20.01; Al -3.21 5.92 20.02"}, "notes_on_the_results": {"doubts": ["In this stack, the bottom electrode's planes 1 and 2, counted from the film, rearranged, with atoms up to 1.2 Å (rms) from its crystal's sites.", "In the capacitor that it's compared with, the bottom electrode's planes 1 and 2, counted from the film, rearranged, with atoms up to 1.2 Å (rms) from its crystal's sites.", "At one face or both, the electrode's atoms moved by a median of up to 0.4 Å against the film, so the energy includes its sliding or rearranging."]}, "run_times": ["r²SCAN+rVV10 relaxation of the film's bulk crystal in VASP (4 atoms): 126 s on 32 vCPUs (AMD EPYC).", "r²SCAN+rVV10, PBEsol, LDA, RPBE, TASK band edges of the film's bulk crystal in VASP (4 atoms): 22 s on 32 vCPUs (AMD EPYC).", "HSE06 band edges of the film's bulk crystal in VASP (4 atoms): 49 s on 32 vCPUs (AMD EPYC).", "r²SCAN+rVV10 Berry phases and PBEsol optical permittivity of the film's bulk crystal in VASP (4 atoms): 206 s on 32 vCPUs (Intel Xeon).", "r²SCAN+rVV10 relaxation of an electrode's bulk crystal in VASP (4 atoms): 194 s on 16 vCPUs (AMD EPYC).", "r²SCAN+rVV10 relaxation and single points of a molecule in VASP (2 atoms): 178 s on 16 vCPUs (AMD EPYC).", "search for an interface's structure with the learned potential PET-MAD, 2 runs (101 atoms): 590 to 599 s each on 32 vCPUs (AMD EPYC).", "first relaxation of a capacitor with the learned potential PET-MAD, 4 runs (129 to 157 atoms): 15 to 18 s each on 8 vCPUs (AMD EPYC).", "r²SCAN+rVV10 relaxation of a capacitor in VASP, with steps from PET-MAD, 10 runs (129 to 157 atoms): 1,293 to 2,738 s each on 32 vCPUs (AMD EPYC, Intel Xeon).", "search for a defect's site with the learned potential PET-MAD, 2 runs (157 atoms): 68 to 76 s each on 32 vCPUs (AMD EPYC).", "r²SCAN+rVV10 single point of a capacitor in VASP, with Bader charges by critic2, 2 runs (156 to 157 atoms): 482 to 1,273 s each on 32 vCPUs (AMD EPYC, Intel Xeon).", "PBEsol, LDA, RPBE single points of a capacitor in VASP, 2 runs (156 to 157 atoms): 550 to 715 s each on 32 vCPUs (AMD EPYC, Intel Xeon).", "PBEsol single point of a capacitor in VASP, 2 runs (156 to 157 atoms): 482 to 646 s each on 32 vCPUs (AMD EPYC).", "r²SCAN+rVV10 single point of a capacitor with spin in VASP, 2 runs (156 to 157 atoms): 1,172 to 1,764 s each on 32 vCPUs (AMD EPYC).", "TASK single point of a capacitor in VASP (157 atoms): 613 s on 32 vCPUs (AMD EPYC).", "r²SCAN+rVV10 band edges and Berry phase of a crystal that repeats the film's middle in VASP (4 atoms): 48 s on 32 vCPUs (AMD EPYC)."]}